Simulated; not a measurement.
{"formula": "V10Si6N", "space_group": "P-31m", "property": "orbital make-up of the electronic states", "method": {"name": "r²SCAN, with Löwdin's projections of the states", "program": "our DFT code", "known_error": "In our tests on 61 crystals, our DFT code and VASP agreed within 0.05 eV on a centre and 1 point on a share nine times in ten, but another choice of orbitals often changes a share by 10 to 60% of itself, and typically moves a centre by 0.1 eV, or by 0.3 for an early metal's d and 0.7 for a metal's p."}, "notes": ["Our DFT code projects the states on free atoms' orbitals, made orthogonal by Löwdin's method, and our own script averages over energy, so counts and shares are approximate.", "A shell's centre is the mean energy of the middle 80% of its filled states, over all its element's atoms, and its marks are the means around their 10% and 90% points. Its count includes its share of the bonds, so a formally empty shell has one too.", "What a shell has below the lowest energy that is counted, as in the 2s bands of N, O and F, is left out, so its count can be short.", "Energies are from the Fermi level, and states are counted down to −12 eV. A shell may have gaps between its marks, so its centre is a mean and needn't be a level. Weight in a distant band can pull a mark far out, and the centre too.", "Densities of states are of both spins, and are converged to about 5%, except beside narrow peaks and in dips. Those at the Fermi level are averaged over about 0.1 eV, so beside a steep edge they take in its tail.", "The rest of the states lies in shells that aren't named, such as most elements' outer s, or in no orbital, as between the atoms. Most metals' empty p shells aren't projected on, so their neighbours' counts and shares take in part of that weight."], "caution": "The crystal's structure or ground state is in some doubt; see the notes after the results.", "structure": {"cell": {"a": 7.099, "c": 4.774}, "sites": [["V", "2c", "1/3", "2/3", 0], ["V", "2d", "1/3", "2/3", 0.5], ["V", "6k", 0.236, 0, 0.2428], ["Si", "6k", 0.4029, 0, 0.7416], ["N", "1a", 0, 0, 0]], "relaxed_in": "r²SCAN", "starting_structure": "a guess, made by putting other elements into another crystal's structure, and relaxing or resizing it with learned potentials"}, "values": {"filled_shells": {"V 3d": {"electrons_per_atom": 4.0, "centre_eV": -2.29, "lower_mark_eV": -5.6, "upper_mark_eV": -0.5}, "Si 3p": {"electrons_per_atom": 3.0, "centre_eV": -4.04, "lower_mark_eV": -7.3, "upper_mark_eV": -2.1}, "N 2p": {"electrons_per_atom": 4.1, "centre_eV": -6.07, "lower_mark_eV": -7.2, "upper_mark_eV": -4.2}}, "states_at_the_fermi_level_per_eV_per_atom": 0.67, "mean_states_per_eV_per_atom_in_ranges_from_the_fermi_level": {"−1.5 to 0 eV": 0.55, "−0.3 to 0 eV": 0.54, "0 to 0.3 eV": 0.86, "0 to 1.5 eV": 0.91}, "shares_at_the_fermi_level_percent": {"V 3d": 92, "Si 3p": 3, "the rest": 5}, "states_at_the_fermi_level_per_eV_per_atom_of_its_element": {"V 3d": 1.05, "Si 3p": 0.061, "N 2p": 0.046}}, "ground_state": {"method": "r²SCAN", "program": "our DFT code", "energy_above_hull_meV_per_atom": 0, "magnetic_order": "ferromagnetic", "kind_of_order_is_decided_in_this_method": false}, "notes_on_the_results": {"notes": ["Within 1.5 eV of the Fermi level the density of states, per eV and atom and averaged over about 0.1 eV, is highest (1.07) at +0.70 eV. Within 1.5 eV of the Fermi level it is lowest (0.40) at −0.45 eV.", "The remaining notes are on the crystal's structure and ground state.", "The magnetic order is undecided, since the lowest states are too close to rank with confidence. DFT often gives a metal weak moments that the real one lacks, so this one's may not be real."]}, "run_times": {"this_property": ["Our DFT code, r²SCAN single point with density of states (17 atoms, 288 k-points, 1,694-point k-mesh for the density of states, spin-polarised): 68 s on 16 vCPUs (AMD EPYC)."]}}